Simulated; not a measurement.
{"formula": "MgTaNbO6", "space_group": "P2_12_12", "property": "lattice thermal conductivity", "of": {"temperature_K": 600}, "method": {"name": "the phonons' Boltzmann equation with three-phonon, four-phonon and isotope scattering, and wave-like tunnelling between branches, on forces from r²SCAN", "program": "The DFT code, phono3py 4.13 and FourPhonon 1.3, with our own scripts for the force constants", "known_error": "In our test of r²SCAN near 300 K on 44 crystals that are bonded in three dimensions, it lay typically 13% above single crystals' measured values and 50% above polycrystals', and one in ten was off by a factor of 2."}, "notes": ["Ta and Nb are ordered here on sites with like surroundings, over which a real sample may mix them at random. The conductivity is the ordered model's. Scattering by disorder is left out, so the disordered alloy's may be several times lower, above all where it mixes unlike masses.", "The conductivity is a mean over directions, for the perfect lattice as it is at 0 K, whether or not that survives to this temperature.", "The force constants were fitted to the forces in 70 randomly displaced supercells, with Born charges found by perturbation theory with r²SCAN.", "The strongest bonds set the cubic forces' share, which says little of a loosely held atom.", "The carriers' medians are weighted by the heat that each mode carries, and that of the free path needn't be the product of the other two. These medians follow whichever modes still carry the heat, so more scattering can raise them.", "Branches are counted from the lowest at each wavevector.", "The phonons' mesh has 147 wavevectors, and a listed mode's share of the heat is that of all its equivalent wavevectors together. The modes nearest Γ also stand for the longer waves that the mesh misses, so their shares, and those of the lowest frequencies, depend on the mesh.", "Tunnelling between branches is in the conductivity, and is left out of the shares of the heat and of the medians.", "Wavevectors q are in the reciprocal axes of the conventional cell.", "The values leave out spin–orbit coupling.", "The remaining notes are on the crystal's structure and ground state.", "In a wide-gap oxide of Ti, V, Nb, Ta, Mo or W, the gap in r²SCAN is typically 0 to 15% below the measured edge of absorption, by our tests."], "caution": "Some of these results are doubtful; see the notes after them.", "structure": {"cell": {"a": 5.034, "b": 14.202, "c": 5.715}, "sites": [["Mg", "2a", 0, 0, 0.0812], ["Mg", "2b", 0, 0.5, 0.5927], ["Ta", "4c", 0.0051, 0.3394, 0.0721], ["Nb", "4c", 0.005, 0.1588, 0.5659], ["O", "4c", 0.1593, 0.079, 0.3634], ["O", "4c", 0.1599, 0.4204, 0.8675], ["O", "4c", 0.1664, 0.7436, 0.375], ["O", "4c", 0.1712, 0.755, 0.8758], ["O", "4c", 0.1785, 0.0959, 0.8529], ["O", "4c", 0.1787, 0.4039, 0.3568]], "relaxed_in": "r²SCAN", "starting_structure": "a guess, made by putting other elements into another crystal's structure, and relaxing or resizing it with learned potentials"}, "values": {"conductivity_W_per_m_K": 3.1, "conductivity_by_axis_W_per_m_K": {"a": 3.9, "b": 2.6, "c": 2.8}, "isotopically_pure_conductivity_W_per_m_K": 3.1, "conductivity_in_100_nm_grains_W_per_m_K": 2.5, "conductivity_by_axis_within_one_100_nm_grain_W_per_m_K": {"a": 3.2, "b": 2.1, "c": 2.3}, "frequency_below_which_heat_is_carried_in_100_nm_grains_cm-1": {"50%": 69, "90%": 277}, "percent_of_heat_by_the_lowest_three_branches_in_100_nm_grains": 60, "lattice_thermal_diffusivity_mm2_per_s": 0.93, "isochoric_heat_capacity_MJ_per_m3_K": 3.34, "heat_carriers": {"median_free_path_nm": 22, "median_speed_km_per_s": 2.9, "median_lifetime_ps": 6.7, "percent_of_heat_capacity_that_carries_half_the_heat": 0.48}, "frequency_below_which_heat_is_carried_cm-1": {"50%": 59, "90%": 222}, "percent_of_heat_by_frequency_cm-1": {"0 to 50": 41, "50 to 100": 39, "100 to 150": 6, "150 to 200": 3, "200 to 250": 2, "250 to 300": 2, "300 to 350": 1, "350 to 400": 1, "over 400": 4}, "percent_of_heat_by_branch": {"1": 28, "2": 21, "3": 19, "4": 4, "5": 7, "6": 3, "7 to 108": 18}, "modes_that_carry_the_most_heat": [{"branch": 1, "at": "q = (0, 1/3, 1/7)", "equivalent_wavevectors": 4, "frequency_cm-1": 34, "speed_km_per_s": 2.9, "lifetime_ps": 38, "percent_of_heat": 6.0}, {"branch": 3, "at": "q = (1/7, 0, 0)", "equivalent_wavevectors": 2, "frequency_cm-1": 60, "speed_km_per_s": 5.6, "lifetime_ps": 11, "percent_of_heat": 4.2}, {"branch": 1, "at": "q = (1/7, 1/3, 0)", "equivalent_wavevectors": 4, "frequency_cm-1": 39, "speed_km_per_s": 3.1, "lifetime_ps": 22, "percent_of_heat": 4.1}, {"branch": 3, "at": "q = (0, 1/3, 0)", "equivalent_wavevectors": 2, "frequency_cm-1": 46, "speed_km_per_s": 5.2, "lifetime_ps": 14, "percent_of_heat": 3.9}, {"branch": 1, "at": "q = (1/7, 1/3, 1/7)", "equivalent_wavevectors": 8, "frequency_cm-1": 48, "speed_km_per_s": 3.1, "lifetime_ps": 11, "percent_of_heat": 3.7}, {"branch": 3, "at": "q = (0, 0, 1/7)", "equivalent_wavevectors": 2, "frequency_cm-1": 49, "speed_km_per_s": 5.5, "lifetime_ps": 8.9, "percent_of_heat": 2.9}, {"branch": 2, "at": "q = (0, 0, 1/7)", "equivalent_wavevectors": 2, "frequency_cm-1": 30, "speed_km_per_s": 3.5, "lifetime_ps": 21, "percent_of_heat": 2.7}, {"branch": 1, "at": "q = (1/7, 0, 0)", "equivalent_wavevectors": 2, "frequency_cm-1": 33, "speed_km_per_s": 3.4, "lifetime_ps": 18, "percent_of_heat": 2.6}], "heat_capacity_weighted_anharmonic_linewidth_percent_of_frequency": 3.6, "cubic_forces_at_classical_thermal_displacements_percent_of_harmonic": 19, "four_phonon_percent_of_heat_carrying_phonons_scattering": 6, "tunnelling_percent_of_conductivity": 26}, "ground_state": {"method": "r²SCAN", "program": "dft", "energy_above_hull_meV_per_atom": 0, "magnetic_order": "none"}, "notes_on_the_results": {"notes": ["The conductivity would be 5% higher without four-phonon scattering, and unchanged in the relaxation-time approximation.", "Our own correction for the longest sound waves, which phono3py's mesh samples poorly, gives 15% of the conductivity.", "The grains' walls are taken to scatter every phonon. The conductivity in grains includes 0.81 W/(m K) of tunnelling, which was calculated again with the walls' scattering added to the modes' widths. The values by axis within one grain include tunnelling.", "Tunnelling isn't calculated again for the mean values without four-phonon scattering and with one isotope of each element, but is held at 0.80 W/(m K).", "By the fitted force constants, the lowest optical mode at Γ is 67 cm⁻¹, moving the atoms mostly along c, with 55% of its kinetic energy on Ta, 26% on Nb and 19% on O; and the lowest mode of the waves that double the cell, at q = (0, 1/2, 0), is 40 cm⁻¹, moving the atoms mostly along c, with 49% of its kinetic energy on Ta, 23% on Nb and 23% on O. Under 40 cm⁻¹ the fit can be off by tens of cm⁻¹, and can hide a weak instability. A mode can be low because its atoms are heavy, so these shares needn't show which atom is held most loosely.", "A separate calculation of its harmonic spectrum, by frozen waves, found no imaginary mode at its own wavevectors."]}, "run_times": {"this_property": ["Drawing of randomly displaced supercells: 4 s on 4 vCPUs (AMD EPYC).", "r²SCAN single point, 74 runs: from 13 s (108 atoms, 4 k-points) to 1.7 min (180 atoms, 6 k-points) on 16 vCPUs, summing to 42 min.", "r²SCAN DFPT permittivity and Born charges with their ground state (36 atoms, 24 k-points, further k-points of its own for the field's response): 35 s on 16 vCPUs (Intel Xeon).", "phono3py and FourPhonon, phonon Boltzmann transport with three-phonon scattering and randomly sampled four-phonon processes, after a fit of force constants to given forces (36 atoms, 147 three-phonon q-points): 20 min on 16 vCPUs (AMD EPYC).", "Together these used 17 vCPU-hours."]}}